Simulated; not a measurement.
{"film": "amorphous InGaZnO₄ of low density (4.75 g/cm³)", "defect": "an added O₂ molecule", "series": "O₂ molecules in amorphous InGaZnO₄ of low density (4.75 g/cm³), from site to site", "method": "Plane-wave PAW DFT in our DFT code, at the one k-point (¼, ¼, ¼) and at the film's own fixed lattice. r²SCAN found the structures, with the middle of a smooth cutoff at 330 eV in the searches and then at 540 eV. HSE06, DD-PBE0 and HISS are single points at those structures, at 510 eV. DD-PBE0 has 1/ε∞ = 0.337 of exact exchange, by the film's calculated ε∞, and HISS is a double range-separated hybrid. An even number of electrons was relaxed without spin, and then tested for a lower magnetic state in r²SCAN, but not in the hybrids. \"HSE06, relaxed\" is no single point, but has each structure converged again in HSE06. At each charge DFT relaxed starting structures about the site. Where a first round of those gave a form of the wanted sort, with an even number of electrons, a learned potential proposed more. The lowest form of that sort was taken, which needn't be the lowest in the cell. Where hops were searched, it then settled, step by step, into any lower minimum that it reaches with its charge kept, either over less than 0.2 eV or, if that minimum is no hop away, by a way no higher than its lowest hop. The film wasn't annealed about it. The two added O stay bonded: as a molecule at 0, a superoxide at −1 and a peroxide at −2. Unlike other even forms, the molecule was relaxed with spin, as a triplet, and has to keep at least 1.4 of its spin of 2 on its own atoms. Two separate added O may lie lower, and so may the charge −4, as two oxide ions. The first starts lay within about 3.5 Å of the chosen O, and were followed wherever they relaxed to. No dispersion correction was added, which would lower a molecule's energy in the film. Its turning and rattling are treated as harmonic vibrations, which is crude in a wide void. A hop moves the defect by over 1.5 Å, or changes which anions are bonded to each other. It keeps its charge all the way, and in r²SCAN has a barrier back of at least 0.15 eV. Ways on which the charge leaves for a band weren't aimed at, and don't count. A hop may only cross the void that it's in, and leaving that can take several times as much, so the lowest doesn't show how mobile it is. It starts beside its cell's widest void, so the barriers to leaving that are probably higher than those between narrower places. Only the triplet's moves to other voids were aimed at, and at most sites only to those in which the molecule has at least 1.6 of its spin. That shuts out narrow voids, and any where it shares its spin with the film's O. A way counts if it keeps 1.4 at every minimum, though it may have less at a saddle. Splitting, or bonding to the film's O as a singlet, may be easier. A hop's barrier is r²SCAN's highest saddle over the start, with no zero-point energy or correction for images. Where it has several, those within 0.1 eV of that one were tested too, and some lower ones, as where its prefactor is large. Its rate adds the waiting time over any of them that lengthens the wait by a quarter or more in some method. An untested one may still be the slowest. A rate is along that one way, and counts no time in any minimum but the start. A hop's end may fall further. A single hop may be undone, so these aren't the activation energies of diffusion. Climbing-image nudged elastic bands (NEBs) ran towards the likeliest neighbouring minima. A saddle was sought at each hump, and any that converged was relaxed down both sides, until saddles, or NEBs with no hump, joined the two ends, or a few rounds had run. The lowest hops found are given, with each sort of end in turn. Rates are from harmonic transition-state theory with quantum modes and no thermal expansion, times Skodje and Truhlar's tunnelling factor for a parabolic barrier. A prefactor is one saddle's rate divided by exp(−barrier/kT), so it includes the zero-point energy, which the barrier leaves out. Every method's rate has r²SCAN's prefactor, in which any other mode within 15 cm⁻¹ of zero counts as 15. The modes are the whole cell's, at the lower cutoff. Structures and charges are r²SCAN's. A way that was still unjoined after a few rounds of NEBs was dropped, unless those put it under every joined hop, in which case more were run. In, Ga and Zn count as bonded to O, F or N within 2.65, 2.35 and 2.5 Å, and to Cl within 0.35 more. Two anions are bonded within 2.1 Å, or 2.3 with Cl. A metal's count of O leaves out an added O₂. Its bond to O is broken or made if it passes that length by 0.15 Å on both sides.", "film's_making": "The film is modelled by 8 cubic, periodic and stoichiometric cells of 168 atoms, with no surface and no hydrogen of their own. A learned potential cooled each from a melt, at 10 K/ps from 1,900 to 700 K, in a swollen box that it then released, which left it less dense, with wider voids. r²SCAN relaxed the cells to zero pressure, though a cube keeps a shear stress of about 1 GPa, and aged them: it put a vacancy (neutral, and +2) or a proton at each O, or a hydride beside each metal atom, relaxed, undid that and relaxed again, and kept any form that was over 0.04 eV lower with no O–O or metal–metal bond. A wider search can still find lower ones. A sputtered or ALD film isn't made so, and its structure may differ.", "known_errors": "At 14 sites of seven such defects in two compositions, r²SCAN's search was repeated with about twice the starts and paths. Two, of F and Cl in an O's place, found lower starts and hadn't ended. Of the others' 14 lowest barriers, eight stayed within 0.05 eV, and six fell, by 3 to 23%, so a lower hop is often missed. Converged again in cells four times as large, in r²SCAN at the lower cutoff, 13 barriers moved by 0.06 eV (root mean square; 4% of their mean), and one of them by about 20%. Another, which moves 26 atoms, didn't converge there. At the same structures, 94 r²SCAN barriers, none of them O₂'s, differed in VASP by 0.05 eV (root mean square; 4% of their mean), and the oxide ion's by 9%. Against the RPA at the same structures, 131 barriers of F, Cl, N₂ and the oxide ion differed by 8% in r²SCAN, 4% in HSE06, 5% in DD-PBE0 and 14% in HISS (root mean squares, over their mean of 1.3 eV). These defects' prefactors weren't tested, and nor was the harmonic approximation.", "lab_check": "We know of no measured barrier or rate that is surely this defect's, so these values are unchecked.", "cell": {"atoms": "In24 Ga24 Zn24 O96", "side_Å": 13.77, "film's_density_g/cm³": 4.75}, "site": "cell 5, site 95, an O that was chosen beside its cell's widest void", "charges": [{"charge": "0", "start": {"it_is": "a triplet O₂ molecule", "bonds": ["O–O at 1.206 Å"], "its_anions": [{"atom": "O", "its_metals_(and_how_many_O_each_has)": "none", "Bader_charge_e": -0.07, "spin": 0.92}, {"atom": "O", "its_metals_(and_how_many_O_each_has)": "none", "Bader_charge_e": 0.05, "spin": 1.03}]}, "other_charges'_lowest_forms,_with_electrons_at_the_conduction_edge": {"−1": {"away_Å": 1.8, "over_this_start,_with_that_move_but_no_barrier_eV": {"r²SCAN": -0.21, "HSE06": -0.33, "DD-PBE0": -0.96, "HISS": -0.77}}, "−2": {"away_Å": 4.0, "over_this_start,_with_that_move_but_no_barrier_eV": {"r²SCAN": -0.01, "HSE06": -0.36, "DD-PBE0": -1.42, "HISS": -0.97}}}, "search": "72 relaxations at neighbouring places, 17 NEBs and 9 saddles, some of which may be the same", "hops": "None with a converged saddle, and its charge and spin kept all the way, was found within about 3.5 eV, which doesn't show that there is none.", "notes": ["It also shifts to and from a neighbouring place, over less than 0.2 eV and with too low a barrier back to count as a hop.", "In r²SCAN, HSE06, DD-PBE0 and HISS, another charge's lowest form lies under this one, so it may sooner change its charge in a film that has free electrons. Doing so in place may take more."]}], "note_on_the_runs": "A run of rough relaxations has up to four, with the time of all and the steps of the longest.", "run_times": ["rough r²SCAN relaxations of a search, in our DFT code, 18 runs (170 atoms): 1,186 to 6,077 s each on 8 vCPUs (AMD EPYC, Intel Xeon).", "rough r²SCAN bands, with their saddles and descents, in our DFT code, 17 runs (170 atoms): 369 to 10,873 s each on 8 vCPUs (AMD EPYC, Intel Xeon)."]}